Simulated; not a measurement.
{"series": "Wet etching by water, helped by H₃PO₄, with 3 further water molecules: Si–OH, with OH or OSiH₃ on the centre", "what_changes": "the number of OSiH₃ groups on the centre", "about": "These values are gathered from the members' own records, and the series may have further members that aren't given here. A pair of members is compared in the methods that have both. The methods disagree on it if two put it in opposite orders, each by more than any stated margin, and it's otherwise too close to tell if one is within that margin. Signs are counted likewise. A percentage is null where the mean size is within the margin. Agreement between methods doesn't show that they're right.", "quantities": [{"quantity": "the free-energy barrier at 25 °C, in kJ/mol, as the largest rise from the separate reactants, their complex or an intermediate", "methods_and_checks": ["Each cluster is a free molecule, whose name gives the bond that breaks after a dash, or as atoms 1 and 2 of its SMILES, and one step's rate isn't a film's etch rate. The functionals' values are def2-TZVPD single points by PySCF 2.15.1, in SMD water unless another continuum is named, on B3LYP-D4's structures, which a learned potential proposed, and with B3LYP-D4's vibrations. Any CCSD(T) is Psi4 1.11's DLPNO, with MP2's correction to the basis limit and ωB97M-V's solvation. The separate reactants are the cluster alone, and the etchant with its waters, each at 1 mol/L but for water, which is pure. Every method's barrier is along the path whose top is the lowest found by ωB97M-V, though it may start from a minimum beside that path, and every method's highest free energy is on that same path, which needn't be the lowest by the other methods. These calculations missed their check against measurements. ωB97M-V's barriers are 13 kJ/mol (17%) off on average for molecules in water, and order 49 of 53 clearly different pairs rightly, but its differences are about as far off as the measured ones are large. Against films' etch rates it's 27 kJ/mol (30%) off for Si, Ge and their compounds, and 44 (54%) too low for metals' oxides. It orders only 24 of 35 clear pairs of films rightly, and wrongly makes nitride faster than silica in dilute HF, and Ge slower than Si in H₂O₂.", "Water's own path also runs in such a bath, so a barrier above water's doesn't mean that this etchant slows the step."], "members": [{"member": "Si(OH)₃–OH", "note": "Associative.", "ωB97M-V": 78.7, "PBE0-D3(BJ)": 75.7, "r²SCAN-D4": 68.1, "LC-ωPBE-D3(BJ)": 77.4, "ωB97M-V in C-PCM": 94.2}, {"member": "Si(OSiH₃)(OH)₂–OH", "note": "Associative. Its record lists a doubt.", "ωB97M-V": 80.1, "PBE0-D3(BJ)": 77.5, "r²SCAN-D4": 71.5, "LC-ωPBE-D3(BJ)": 77.0, "ωB97M-V in C-PCM": 88.8}, {"member": "Si(OSiH₃)₂(OH)–OH", "note": "Associative.", "ωB97M-V": 80.6, "PBE0-D3(BJ)": 77.3, "r²SCAN-D4": 71.2, "LC-ωPBE-D3(BJ)": 74.8, "ωB97M-V in C-PCM": 81.3}, {"member": "Si(OSiH₃)₃–OH", "note": "Associative.", "ωB97M-V": 79.3, "PBE0-D3(BJ)": 72.9, "r²SCAN-D4": 66.5, "LC-ωPBE-D3(BJ)": 73.6, "ωB97M-V in C-PCM": 80.2}], "agreement": {"margin": 4.0, "all methods": {"on_each_member's_sign": {"agree": 4, "disagree": 0}, "on_each_pair's_order": {"agree": 0, "disagree": 0, "too_close_to_tell": 6}}, "PBE0-D3(BJ) against ωB97M-V": {"on_each_member's_sign": {"agree": 4, "disagree": 0}, "on_each_pair's_order": {"agree": 0, "disagree": 0, "too_close_to_tell": 6}, "mean_difference": -3.82, "mean_absolute_difference_as_percent_of_the_mean_size": 4.8, "mean_absolute_difference_in_changes_between_members_as_percent_of_their_mean_size": null}, "r²SCAN-D4 against ωB97M-V": {"on_each_member's_sign": {"agree": 4, "disagree": 0}, "on_each_pair's_order": {"agree": 0, "disagree": 0, "too_close_to_tell": 6}, "mean_difference": -10.3, "mean_absolute_difference_as_percent_of_the_mean_size": 13.0, "mean_absolute_difference_in_changes_between_members_as_percent_of_their_mean_size": null}, "LC-ωPBE-D3(BJ) against ωB97M-V": {"on_each_member's_sign": {"agree": 4, "disagree": 0}, "on_each_pair's_order": {"agree": 0, "disagree": 0, "too_close_to_tell": 6}, "mean_difference": -3.97, "mean_absolute_difference_as_percent_of_the_mean_size": 5.0, "mean_absolute_difference_in_changes_between_members_as_percent_of_their_mean_size": null}, "ωB97M-V in C-PCM against ωB97M-V": {"on_each_member's_sign": {"agree": 4, "disagree": 0}, "on_each_pair's_order": {"agree": 0, "disagree": 0, "too_close_to_tell": 6}, "mean_difference": 6.45, "mean_absolute_difference_as_percent_of_the_mean_size": 8.1, "mean_absolute_difference_in_changes_between_members_as_percent_of_their_mean_size": null}}}, {"quantity": "the path's highest free energy above the separate reactants at 25 °C, in kJ/mol", "methods_and_checks": ["Each cluster is a free molecule, whose name gives the bond that breaks after a dash, or as atoms 1 and 2 of its SMILES, and one step's rate isn't a film's etch rate. The functionals' values are def2-TZVPD single points by PySCF 2.15.1, in SMD water unless another continuum is named, on B3LYP-D4's structures, which a learned potential proposed, and with B3LYP-D4's vibrations. Any CCSD(T) is Psi4 1.11's DLPNO, with MP2's correction to the basis limit and ωB97M-V's solvation. The separate reactants are the cluster alone, and the etchant with its waters, each at 1 mol/L but for water, which is pure. Every method's barrier is along the path whose top is the lowest found by ωB97M-V, though it may start from a minimum beside that path, and every method's highest free energy is on that same path, which needn't be the lowest by the other methods. These calculations missed their check against measurements. ωB97M-V's barriers are 13 kJ/mol (17%) off on average for molecules in water, and order 49 of 53 clearly different pairs rightly, but its differences are about as far off as the measured ones are large. Against films' etch rates it's 27 kJ/mol (30%) off for Si, Ge and their compounds, and 44 (54%) too low for metals' oxides. It orders only 24 of 35 clear pairs of films rightly, and wrongly makes nitride faster than silica in dilute HF, and Ge slower than Si in H₂O₂.", "Water's own path also runs in such a bath, so a barrier above water's doesn't mean that this etchant slows the step."], "members": [{"member": "Si(OH)₃–OH", "ωB97M-V": 78.7, "PBE0-D3(BJ)": 75.7, "r²SCAN-D4": 68.1, "LC-ωPBE-D3(BJ)": 77.4, "ωB97M-V in C-PCM": 94.2}, {"member": "Si(OSiH₃)(OH)₂–OH", "ωB97M-V": 80.1, "PBE0-D3(BJ)": 77.5, "r²SCAN-D4": 71.5, "LC-ωPBE-D3(BJ)": 77.0, "ωB97M-V in C-PCM": 88.8}, {"member": "Si(OSiH₃)₂(OH)–OH", "ωB97M-V": 80.6, "PBE0-D3(BJ)": 77.3, "r²SCAN-D4": 71.2, "LC-ωPBE-D3(BJ)": 74.8, "ωB97M-V in C-PCM": 81.3}, {"member": "Si(OSiH₃)₃–OH", "ωB97M-V": 79.3, "PBE0-D3(BJ)": 72.9, "r²SCAN-D4": 66.5, "LC-ωPBE-D3(BJ)": 73.6, "ωB97M-V in C-PCM": 80.2}], "agreement": {"margin": 4.0, "all methods": {"on_each_member's_sign": {"agree": 4, "disagree": 0}, "on_each_pair's_order": {"agree": 0, "disagree": 0, "too_close_to_tell": 6}}, "PBE0-D3(BJ) against ωB97M-V": {"on_each_member's_sign": {"agree": 4, "disagree": 0}, "on_each_pair's_order": {"agree": 0, "disagree": 0, "too_close_to_tell": 6}, "mean_difference": -3.82, "mean_absolute_difference_as_percent_of_the_mean_size": 4.8, "mean_absolute_difference_in_changes_between_members_as_percent_of_their_mean_size": null}, "r²SCAN-D4 against ωB97M-V": {"on_each_member's_sign": {"agree": 4, "disagree": 0}, "on_each_pair's_order": {"agree": 0, "disagree": 0, "too_close_to_tell": 6}, "mean_difference": -10.3, "mean_absolute_difference_as_percent_of_the_mean_size": 13.0, "mean_absolute_difference_in_changes_between_members_as_percent_of_their_mean_size": null}, "LC-ωPBE-D3(BJ) against ωB97M-V": {"on_each_member's_sign": {"agree": 4, "disagree": 0}, "on_each_pair's_order": {"agree": 0, "disagree": 0, "too_close_to_tell": 6}, "mean_difference": -3.97, "mean_absolute_difference_as_percent_of_the_mean_size": 5.0, "mean_absolute_difference_in_changes_between_members_as_percent_of_their_mean_size": null}, "ωB97M-V in C-PCM against ωB97M-V": {"on_each_member's_sign": {"agree": 4, "disagree": 0}, "on_each_pair's_order": {"agree": 0, "disagree": 0, "too_close_to_tell": 6}, "mean_difference": 6.45, "mean_absolute_difference_as_percent_of_the_mean_size": 8.1, "mean_absolute_difference_in_changes_between_members_as_percent_of_their_mean_size": null}}}]}